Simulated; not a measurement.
{"formula": "FrCuMgSe2", "space_group": "Cmme", "property": "effective masses", "method": {"name": "r²SCAN+rVV10 without spin–orbit coupling or phonons, as the bare bands' conductivity masses, averaged over each edge's carriers at 300 K", "program": "The DFT code and BoltzTraP2 26.3.1", "known_error": "In our tests against HSE06 with spin–orbit coupling, r²SCAN's mean masses were 8% off for the electrons of 12 semiconductors and 13% off for the holes of nine, which were mostly too light."}, "notes": ["A carrier's mass is the harmonic mean over directions.", "The distance to the next band is the least at one k-point, among the states within 0.1 eV of the edge.", "Coordinates of k are in the reciprocal axes of the conventional cell.", "The remaining notes are on the crystal's structure and ground state.", "Nearly all the compounds of Fr from which the hull is built are copies of like elements' compounds, so a missing competing phase is likelier than usual.", "r²SCAN+rVV10 puts Cu's and Ag's filled d levels too high, so such a compound's gap is typically 0.6 to 1.1 eV too narrow, and can close."], "values": {"electron_mass_mₑ": 0.4, "electron_masses_by_direction_mₑ": {"along b": 0.38, "along c": 0.38, "along a": 0.45}, "electron_density_of_states_mass_mₑ": 0.4, "effective_density_of_conduction_states_at_300_K_per_cm3": 6.3e+18, "conduction_bottom_at": "zone-boundary point k = (0, 1, 0)", "distance_to_the_next_conduction_band_eV": 0.62, "hole_mass_mₑ": 1.7, "hole_masses_by_direction_mₑ": {"along a": 0.77, "along c": 2.5, "along b": 23}, "hole_density_of_states_mass_mₑ": 3.1, "effective_density_of_valence_states_at_300_K_per_cm3": 1.4e+20, "valence_top_at": "zone-boundary point k = (0, 1, 0)", "distance_to_the_next_valence_band_eV": 0.11}, "structure": {"cell": {"a": 6.433, "b": 14.713, "c": 6.098}, "sites": [["Fr", "4g", 0, 0.25, 0.2301], ["Cu", "4c", 0, 0, 0], ["Mg", "4b", 0.25, 0, 0.5], ["Se", "8m", 0, 0.1027, 0.723]], "relaxed_in": "r²SCAN+rVV10", "starting_structure": "a guess, made by putting other elements into another crystal's structure, with its cell estimated from like compounds, by learned potentials and a fit to DFT's volumes"}, "ground_state": {"method": "r²SCAN+rVV10", "program": "dft", "energy_above_hull_meV_per_atom": 1, "magnetic_order": "none"}, "run_times": {"this_property": ["r²SCAN+rVV10 single point with band energies (10 atoms, 36 k-points, bands at 42 k-points): 64 s on 4 vCPUs (Intel Xeon).", "r²SCAN+rVV10 single point with band energies, 5 runs (10 atoms, 36 k-points): from 16 s (bands at 66 k-points) to 54 s (bands at 320 k-points) on 16 vCPUs (Intel Xeon), summing to 2.7 min.", "BoltzTraP2, band interpolation and Boltzmann transport (10 atoms, 6 bands, 524 irreducible k-points): 14 s on 4 vCPUs (AMD EPYC).", "Together these used 48 vCPU-minutes."]}}